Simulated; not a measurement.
{"property": "cleavage with guests", "host": "Rh", "host_structure": "fcc", "plane": "(1 1 1)", "guest": "La on Rh sites", "coverage": "4.0 per nm², which is 1 in 4 of the plane's own cells", "series": ["The cleavage of fcc Rh on (1 1 1), with guests on Rh sites, 1 in 4 cells", "The cleavage of fcc Rh on (1 1 1), with La on Rh sites"], "definition": "The guests lie in an ordered sheet at the cut. The work of separation is the energy to part the crystal at a cut, per unit area, and so is the sum of the two new faces' energies. The rigid one moves the two sides apart with no atom relaxed, and the traction is its slope with the opening. The relaxed work's change for each guest is the guest's energy on the new face less that in the crystal, which is the segregation energy in Rice and Wang's theory of embrittlement. A negative one weakens the crystal. The number of guests is fixed, as in a fast fracture, and every cell is neutral. The relaxed work takes them from their lowest form in the crystal to their lowest on a face, and the rigid one parts the crystal as it has relaxed around them. The rigid values are those of one cut. The cut one layer further along, or one that leaves the guests on the other half, can be weaker. Other defects of the same atoms in the crystal, such as an interstitial guest beside a vacancy, weren't searched, and may be lower. The z axis is the plane's normal, so a slab's upper face is (1 1 1).", "method": "r²SCAN in VASP 6.6.1 (a patched build), on 28 sites that are 15.4 Å thick, in a cell of 5.37 × 5.37 Å at 60°, with about 12.5 Å of vacuum once they're apart. The learned potential PET-MAD ranked the plane's cuts, of which r²SCAN's lowest was taken, and searched the clean faces for a reconstruction in this cell. It then relaxed the guest from the faces' outermost Rh sites, and from each sort of Rh site in the crystal, in 22 relaxations. r²SCAN relaxed the lowest forms, and every value and structure here is DFT's. In the crystal the plane's lattice and the cell's lean were held, and its height relaxed on the coarser mesh, so the traction at no opening isn't quite zero. The guest was given no moment of its own in its relaxations. In the guest's relaxations, the host's own atoms were given moments only on a face whose clean form has some. Proposed forms in which a layer peels off, or a whole dense plane of a clean face slides onto other sites, were left out, since in a metastable crystal they begin another phase. The slab's middle, with 4 of its atoms, was held as in the crystal. The rest was relaxed on 25 k-points, and the energy is on 75 k-points, with Methfessel–Paxton smearing of 0.16 eV and, where its faces differ, a dipole correction. A relaxation had that only if the slab has a gap and its two vacuum levels differ by over 1 eV. The closed cell has the same points in the plane, and its cut was opened by lengthening its third vector, with fewer points along that as it opens, which can move the curve's tail by up to 3% of the work. All values are from plane waves to 600 eV and the PAW datasets Rh_sv_GW and La_GW. Stresses were corrected for the basis's Pulay stress. Moments, parallel on each face, were tried on any d elements among the atoms that lose bonds. A magnetic state is given if it's over 4 meV lower, so where moments are just setting in, a traction can be too high by a few per cent of the peak. PBEsol, RPBE and r²SCAN+rVV10 repeated the key energies, and the traction at r²SCAN's peak, as single points on its structures, strained to their own lattices, but for r²SCAN+rVV10, which is on r²SCAN's. The other functionals had the starting moments of r²SCAN's magnetic states, and tried no others. Bader's charges are from critic2. Neighbours are listed out to 3.28 Å, or to 1.22 times the nearest one's distance if that is more, and gaps are those on the k-mesh. There is no spin–orbit coupling, zero-point motion or temperature.", "known_errors": "On the cases calculated so far, the main method missed its check against published measurements, most of them taken from abstracts or at second hand: against solutes' measured enthalpies of segregation to elements' surfaces, the sign was right in 63 of 69. The size was off by 85% (0.33 eV) at the median of 30, and typically 1.7 times the measured one, and the order was right in 87% of the pairs whose measurements differ by over 30%. In a few tests, a finer k-mesh, a thicker slab or single points in a second code, our DFT code, moved a guest's change in the relaxed work by about 0.01 eV, or under 1% of its cell's work. A harder search of 9 random cases moved none by over 0.01 eV. Those forms are included, but a face, or a guest on a site, may have a lower one too. The changes in the rigid work and the traction depend far more on the guest's form, and on how it lies to the cut: with N in AlN, two equally low forms give the first as 0.0 and −1.0 eV. ", "doubts": ["Some of these results are doubtful; see the notes after them."], "change_in_the_relaxed_work_eV_per_guest": {"r2SCAN": -3.06, "PBEsol": -3.07, "RPBE": -2.67, "r2SCAN+rVV10": -3.14}, "agreement_on_that_change": "The methods agree on the sign. They span 0.47 eV, or 16% of their mean size.", "change_in_the_relaxed_work_percent": {"r2SCAN": -43.2, "PBEsol": -40.5, "RPBE": -45.6, "r2SCAN+rVV10": -37.8}, "change_in_the_rigid_work_eV_per_guest": {"r2SCAN": -1.62, "PBEsol": -1.66, "RPBE": -1.41, "r2SCAN+rVV10": -1.69}, "change_in_the_peak_traction_percent": {"r2SCAN": -30.6, "PBEsol": -28.7, "RPBE": -30.5, "r2SCAN+rVV10": -28.3}, "agreement_on_the_traction's_change": "The methods agree on the sign. They span 2.3 percentage points, or 8% of their mean size.", "relaxed_work_of_separation_J_per_m2": {"with_guests": {"r2SCAN": 2.58, "PBEsol": 2.92, "RPBE": 1.99, "r2SCAN+rVV10": 3.31}, "clean": {"r2SCAN": 4.54, "PBEsol": 4.91, "RPBE": 3.65, "r2SCAN+rVV10": 5.32}}, "peak_traction_GPa": {"with_guests": {"r2SCAN": 24.0, "PBEsol": 27.0, "RPBE": 20.7, "r2SCAN+rVV10": 26.6}, "clean": {"r2SCAN": 34.5, "PBEsol": 37.8, "RPBE": 29.8, "r2SCAN+rVV10": 37.1}}, "cut": {"bonds_broken_in_the_cell": "12 Rh–Rh of 2.69 Å", "outermost_atoms": "4 Rh on both faces", "gap_between_its_atomic_planes_ang": 2.19}, "perfect_crystal_r2SCAN": {"space_group": "Fm-3m (225)", "conventional_cell_to_which_the_indices_refer": {"a_ang": 3.8}, "atoms": [{"element": "Rh", "neighbours_ang": "12 Rh at 2.687", "bader_charge_e": 0.0}]}, "guest_in_the_crystal_r2SCAN": {"distance_from_the_cut's_middle_ang": 1.19, "neighbours_ang": "6 Rh at 2.687, 6 Rh at 2.863", "bader_charge_e": 1.23, "expansion_along_the_normal_on_the_coarser_mesh_ang": 0.34, "that_on_the_finer_mesh_estimated_from_its_remaining_stress_ang": 0.32, "starts_on_the_coarser_mesh": [{"start": "one of the search's", "ended": "as the one given"}], "structure": {"cell_ang": [[5.374, 0.0, 0.0], [2.687, 4.654, 0.0], [-2.687, -1.551, 15.697]], "atoms_ang": ["Rh 1.344 0.776 1.115", "Rh 2.683 1.549 3.410", "Rh 4.031 2.327 5.626", "Rh 5.370 3.100 7.828", "Rh 6.718 3.879 9.961", "Rh 8.033 4.638 12.191", "Rh 2.658 3.120 1.264", "Rh 4.031 3.883 3.410", "Rh 5.370 4.657 5.626", "Rh 6.718 5.435 7.828", "Rh 8.057 6.208 10.044", "Rh 9.405 7.015 12.191", "Rh 10.749 7.757 14.576", "Rh 4.031 0.742 1.264", "Rh 5.378 1.549 3.410", "Rh 6.718 2.322 5.626", "Rh 8.066 3.100 7.828", "Rh 9.405 3.874 10.044", "Rh 10.777 4.638 12.191", "Rh 12.092 5.430 14.576", "Rh 5.403 3.120 1.264", "Rh 6.718 3.879 3.493", "Rh 8.066 4.657 5.626", "Rh 9.405 5.430 7.828", "Rh 10.753 6.208 10.044", "Rh 12.092 6.981 12.340", "Rh 13.436 7.757 14.576", "La 9.405 5.430 14.576"]}}, "guest_on_a_face_r2SCAN": {"face": "upper", "height_over_the_host's_outermost_atom_ang": 0.97, "neighbours_ang": "6 Rh at 2.858", "bader_charge_e": 1.39, "work_function_eV": {"upper_face": 2.49, "lower_face": 5.13}, "starts_on_the_coarser_mesh": [{"start": "one of the search's", "ended": "as the one given"}], "structure": {"cell_ang": [[5.374, 0.0, 0.0], [2.687, 4.654, 0.0], [0.0, 0.0, 25.7]], "atoms_ang": ["Rh 1.344 0.775 6.293", "Rh 2.689 1.552 8.440", "Rh 4.031 2.327 10.625", "Rh 5.375 3.102 12.832", "Rh 6.718 3.878 14.994", "Rh 8.063 4.655 17.211", "Rh 2.688 3.102 6.297", "Rh 4.031 3.876 8.440", "Rh 5.373 4.655 10.618", "Rh 6.718 5.429 12.832", "Rh 8.062 6.205 15.044", "Rh 9.406 6.979 17.211", "Rh 10.763 7.748 19.375", "Rh 4.031 0.776 6.297", "Rh 5.373 1.552 8.440", "Rh 6.718 2.325 10.618", "Rh 8.062 3.102 12.832", "Rh 9.406 3.878 15.044", "Rh 10.748 4.655 17.211", "Rh 12.093 5.446 19.375", "Rh 5.374 3.102 6.297", "Rh 6.718 3.878 8.443", "Rh 8.063 4.655 10.618", "Rh 9.406 5.429 12.832", "Rh 10.749 6.205 15.044", "Rh 12.093 6.981 17.238", "Rh 13.422 7.748 19.375", "La 9.406 5.429 20.348"]}}, "clean_slab_r2SCAN": {"work_function_eV": 5.12, "largest_move_from_the_crystal's_sites_ang": 0.05}, "rigid_opening_with_guests_r2SCAN": {"columns": ["opening_ang", "energy_J_per_m2", "traction_GPa", "largest_moment_muB"], "rows": ["0 | 0.0 | 0.25 | –", "0.25 | 0.293 | 19.6 | –", "0.45 | 0.737 | 23.8 | –", "0.52 | 0.904 | 24.0 | –", "0.65 | 1.213 | 23.4 | –", "0.9 | 1.76 | 20.2 | –", "1.4 | 2.572 | 12.5 | –", "2.2 | 3.21 | 4.64 | 0.47", "apart | 3.553 | – | 0.51"]}, "rigid_opening_clean_r2SCAN": {"columns": ["opening_ang", "energy_J_per_m2", "traction_GPa"], "rows": ["0 | 0.0 | 0.17", "0.25 | 0.437 | 29.2", "0.45 | 1.093 | 34.5", "0.65 | 1.77 | 32.6", "0.9 | 2.513 | 26.8", "1.4 | 3.545 | 15.1", "2.2 | 4.276 | 4.88", "apart | 4.594 | –"]}, "notes_on_the_results": {"doubts": ["From either of two starts, a single point for PBEsol's value kept under half the moments of the state that it repeats, so it may be another magnetic state's.", "From either of two starts, a single point for RPBE's value kept under half the moments of the state that it repeats, so it may be another magnetic state's.", "r²SCAN gave the host's atoms at the faces moments of up to 0.51 μB, though the crystal isn't a magnet. It tends to overstate metals' magnetism."]}, "run_times": ["r²SCAN relaxation of the crystal, in VASP (1 atoms): 168 s on 16 vCPUs (AMD EPYC).", "a search of cuts and their faces on the learned potential PET-MAD (7 atoms): 60 s on 16 vCPUs (Intel Xeon).", "r²SCAN relaxation of a slab, in VASP (7 atoms): 399 s on 16 vCPUs (AMD EPYC).", "r²SCAN trial of moments, in VASP (7 atoms): 632 s on 16 vCPUs (AMD EPYC).", "r²SCAN relaxation of a slab, from a shake, in VASP (7 atoms): 745 s on 16 vCPUs (AMD EPYC).", "a search of faces in a wider cell on the learned potential PET-MAD (28 atoms): 215 s on 16 vCPUs (AMD EPYC).", "r²SCAN relaxation of a slab, in VASP, 2 runs (28 atoms): 482 to 3,065 s each on 32 vCPUs (AMD EPYC, Intel Xeon).", "r²SCAN trial of moments, in VASP (28 atoms): 1,344 s on 32 vCPUs (AMD EPYC).", "r²SCAN relaxation of a slab, from a shake, in VASP (28 atoms): 6,677 s on 32 vCPUs (AMD EPYC).", "a search of a guest's sites on the learned potential PET-MAD (28 atoms): 112 s on 16 vCPUs (AMD EPYC).", "r²SCAN single point of the closed cell, in VASP, 3 runs (28 atoms): 384 to 1,884 s each on 32 vCPUs (AMD EPYC, Intel Xeon).", "r²SCAN single point of a slab, in VASP, 4 runs (28 atoms): 1,616 to 3,929 s each on 32 vCPUs (AMD EPYC, Intel Xeon).", "r²SCAN single point of a partly opened cut, in VASP, 13 runs (28 atoms): 842 to 5,560 s each on 32 vCPUs (AMD EPYC, Intel Xeon).", "PBEsol relaxation of the crystal, in VASP (1 atoms): 27 s on 16 vCPUs (AMD EPYC).", "PBEsol single point of the closed cell, in VASP, 2 runs (28 atoms): 501 to 2,247 s each on 32 vCPUs (AMD EPYC).", "PBEsol single point of a slab, in VASP, 5 runs (28 atoms): 475 to 3,088 s each on 32 vCPUs (AMD EPYC, Intel Xeon).", "PBEsol single point of a partly opened cut, in VASP, 2 runs (28 atoms): 564 to 1,460 s each on 32 vCPUs (AMD EPYC).", "RPBE relaxation of the crystal, in VASP (1 atoms): 35 s on 16 vCPUs (AMD EPYC).", "RPBE single point of the closed cell, in VASP, 2 runs (28 atoms): 401 to 2,327 s each on 32 vCPUs (AMD EPYC, Intel Xeon).", "RPBE single point of a slab, in VASP, 5 runs (28 atoms): 646 to 4,645 s each on 32 vCPUs (AMD EPYC, Intel Xeon).", "RPBE single point of a partly opened cut, in VASP, 2 runs (28 atoms): 758 to 1,325 s each on 32 vCPUs (AMD EPYC).", "r²SCAN+rVV10 single point of the closed cell, in VASP, 2 runs (28 atoms): 573 to 1,602 s each on 32 vCPUs (AMD EPYC, Intel Xeon).", "r²SCAN+rVV10 single point of a slab, in VASP, 4 runs (28 atoms): 882 to 4,369 s each on 32 vCPUs (AMD EPYC, Intel Xeon).", "r²SCAN+rVV10 single point of a partly opened cut, in VASP, 2 runs (28 atoms): 1,178 to 11,437 s each on 32 vCPUs (AMD EPYC, Intel Xeon).", "r²SCAN relaxation of the crystal with its guest, in VASP (28 atoms): 2,426 s on 32 vCPUs (AMD EPYC)."]}